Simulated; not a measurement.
{"material": "P-3m1 La₂O₂Se(01-11) on I4/mmm Ba₂SnO₄(001)", "family": "junctions of semiconductors and insulators", "design": {"substrate": "Ba2SnO4", "film": "La2O2Se", "fit": 1}, "method": "One abrupt interface between two stoichiometric slabs in vacuum, at 0 K, with the film strained to the substrate. Indices are on the axes of each space group's standard setting. Each crystal was relaxed beforehand in r²SCAN+rVV10 in VASP. The learned potential PET-MAD ranked its faces and endings, and with D3 chose the arrangement, and but for magnetic metals and some other magnets set the film's thinning and inner displacements and each slab's far face, which DFT holds as they are. r²SCAN+rVV10 in our DFT code (PAW, 480 eV, dipole correction) relaxed up to 6 Å on each side of the interface, and the same atoms of each slab alone, for up to three pairs of endings. The values are those of the pair with the highest work of separation less the cost of its two cuts, which is the potential's less what the bare slabs gain in DFT. Band edges are those of the unstrained bulk crystals in HSE06, plus any spin–orbit shift from r²SCAN in VASP, lined up by the atoms' potentials in each slab's middle, and followed to the interface along any field there.", "check_against_measurements": {"summary": "The valence offsets were compared with published measurements on 103 pairs, whatever face was measured, and the conduction offsets on 40, many of them derived from measured gaps. They were 0.91 and 0.93 eV off (root mean square). Half of the valence offsets were within 0.38 eV, but 19 missed by over 1 eV, and the worst by 3.9 eV. Sorted afterwards, those with a face that is said to be made neutral by a partly filled plane, or with a warning of a field, did no better than predicting no change, and those with a gap of over 6 eV were about 1.2 eV off. The work and the dipole are unchecked. About a fifth of the library was added after this comparison: most of its magnets, ordered alloys and semimetals, every crystal of over 24 atoms, and those with Pr, Nd or a noble gas.", "properties": {"valence offset": {"bar": "missed, with a mean error in a change of 0.92 eV, against a bar of 0.35 and 1.76 for predicting no change", "least_change_taken_as_resolved": "0.95 eV"}, "conduction offset": {"bar": "missed, with a mean error in a change of 0.70 eV, against a bar of 0.35 and 1.42 for predicting no change", "least_change_taken_as_resolved": "0.95 eV"}}}, "known_limit": "Our DFT code often warns that a k-mesh, which is shifted off Γ, lacks the crystal's symmetry. For 107 bulk crystals with that warning, the HSE06 gaps were within 0.1 eV of VASP's. Its effect on the slabs is untested.", "warnings": ["Nothing tests how far the two crystals would react in time, or whether this interface could be grown. Other faces, endings or oxygen contents can give very different values."], "substrate": {"formula": "Ba2SnO4", "space_group": "I4/mmm", "lattice_lengths_A": [4.144, 4.144, 13.277], "face": "(001)", "cells_in_the_ending": 1, "outer_planes_before_relaxing": "BaO, SnO₂ at 2.1 Å", "on_the_relaxed_bare_face": "each element's outermost atom lies at a depth of 0.0 Å for O, 0.1 Å for Ba and 2.0 Å for Sn", "hse06_gap_eV": 4.42, "r2scan_rvv10_gap_without_spin_orbit_coupling_eV": 3.47, "spin_orbit_coupling_included": true, "bare_ionisation_energy_eV": 4.86, "bare_electron_affinity_eV": 0.44}, "film": {"formula": "La2O2Se", "space_group": "P-3m1", "lattice_lengths_A": [4.074, 4.074, 7.153], "face": "(01-11)", "cells_in_the_ending": 1, "outer_planes_before_relaxing": "O, La₂Se at 0.9 Å, O at 1.8 Å", "on_the_relaxed_bare_face": "each element's outermost atom lies at a depth of 0.0 Å for O, 0.4 Å for Se and 0.5 Å for La", "note": "The lattice lengths are the unstrained crystal's, and the bare levels the strained film's.", "hse06_gap_eV": 3.26, "r2scan_rvv10_gap_without_spin_orbit_coupling_eV": 2.71, "spin_orbit_coupling_included": true, "bare_ionisation_energy_eV": 5.13, "bare_electron_affinity_eV": 1.87}, "fit": "2 cells of La₂O₂Se(01-11) on 4 of Ba₂SnO₄(001), with [2-1-10] along [010], in 68.7 Å² and 144 atoms; the film is strained by +3.9% and +1.7% in the plane and −1.5% along its normal", "values": {"valence_offset_eV": 1.24, "conduction_offset_eV": 0.08, "work_of_separation_J_per_m2": 0.83, "shortest_distance_across_A": 2.64, "interface_dipole_eV": 1.52, "alignment": "between types I and II, as the two conduction edges are nearly level"}, "standard_errors": {}, "definitions": {"valence_offset_eV": "The film's valence edge less the substrate's.", "conduction_offset_eV": "The film's conduction edge less the substrate's.", "work_of_separation_J_per_m2": "The energy to part the interface into two relaxed slabs, with the film still strained.", "shortest_distance_across_A": "The shortest distance between an atom of the substrate and one of the film.", "interface_dipole_eV": "How far joining raises the film's levels against the substrate's, from where a common vacuum level puts them."}, "search": ["the learned potential PET-MAD, with D3's dispersion, relaxed 32 placings, and has a work of separation of 0.91 J/m² for this one", "Ba₂SnO₄ ends, before relaxing and in one cell of its face, in BaO, SnO₂ at 2.1 Å", "La₂O₂Se ends, before relaxing and in one cell of its face, in O, La₂Se at 0.9 Å, O at 1.8 Å"], "other_endings": [], "bonding": "shortest distance across 2.64 Å (O–Ba, the film's atom first); contacts within 1.17 times their covalent radii and 0.7 Å of both atoms' shortest: O–Ba 2.9 per nm² at 2.64 Å, La–O 2.9 per nm² at 2.74 Å, Se–Ba 2.9 per nm² at 3.15 Å", "structure": {"cell_A": [[4.144, 0.0, 0.0], [0.0, 16.575, 0.0], [0.0, 0.0, 50.4]], "symbols": "O Ba Sn O O Ba O O Ba Sn O O Ba O O Ba Sn O O Ba O O Ba Sn O O Ba O O Ba Sn O O Ba O O Ba Sn O O Ba O O Ba Sn O O Ba O O Ba Sn O O Ba O O Ba Sn O O Ba O O Ba Sn O O Ba O O Ba Sn O O Ba O O Ba Sn O O Ba O O La Se La O O La Se La O O La Se La O O La Se La O O La Se La O O La Se La O O La Se La O O La Se La O O La Se La O O La Se La O O La Se La O O La Se La O", "substrate_atoms": 84, "positions_from_the_learned_potential_A": [[4.14, 0.0, 7.07], [2.07, 2.07, 7.17], [4.14, 0.0, 9.11], [2.07, 0.0, 9.11], [4.14, 2.07, 9.11], [2.07, 2.07, 11.05], [4.14, 0.0, 11.18], [2.07, 2.07, 13.67], [0.0, 0.0, 13.8], [2.07, 2.07, 15.74], [0.0, 2.07, 15.74], [2.07, 0.0, 15.74], [4.14, 4.14, 17.69], [2.07, 2.07, 17.81], [4.12, 0.03, 20.33], [2.03, 2.07, 20.42], [4.13, 0.0, 22.39], [2.05, 0.01, 22.37], [4.1, 2.07, 22.44], [1.99, 2.04, 24.29], [3.89, 4.21, 24.51], [4.14, 4.15, 7.07], [2.07, 6.22, 7.17], [4.14, 4.14, 9.11], [2.07, 4.14, 9.11], [4.14, 6.22, 9.11], [2.07, 6.22, 11.05], [4.14, 4.15, 11.18], [2.07, 6.22, 13.67], [0.0, 4.14, 13.8], [2.07, 6.22, 15.74], [0.0, 6.22, 15.74], [2.07, 4.14, 15.74], [4.14, 8.29, 17.69], [2.07, 6.22, 17.81], [4.05, 4.11, 20.33], [2.05, 6.21, 20.41], [4.04, 4.14, 22.4], [1.97, 4.13, 22.4], [4.11, 6.21, 22.33], [1.96, 6.22, 24.2], [0.09, 8.23, 24.48], [4.14, 8.29, 7.07], [2.07, 10.36, 7.17], [4.14, 8.29, 9.11], [2.07, 8.29, 9.11], [4.14, 10.36, 9.11], [2.07, 10.36, 11.05], [4.14, 8.29, 11.18], [2.07, 10.36, 13.67], [0.0, 8.29, 13.8], [2.07, 10.36, 15.74], [0.0, 10.36, 15.74], [2.07, 8.29, 15.74], [4.14, 12.43, 17.69], [2.07, 10.36, 17.81], [0.03, 8.31, 20.33], [2.12, 10.36, 20.42], [0.03, 8.29, 22.39], [2.1, 8.3, 22.37], [0.06, 10.36, 22.43], [2.16, 10.33, 24.29], [0.26, 12.5, 24.51], [4.14, 12.43, 7.07], [2.07, 14.5, 7.17], [4.14, 12.43, 9.11], [2.07, 12.43, 9.11], [4.14, 14.5, 9.11], [2.07, 14.5, 11.05], [4.14, 12.44, 11.18], [2.07, 14.5, 13.67], [0.0, 12.43, 13.8], [2.07, 14.5, 15.74], [0.0, 14.5, 15.74], [2.07, 12.43, 15.74], [4.14, 16.58, 17.69], [2.07, 14.5, 17.81], [0.1, 12.4, 20.33], [2.1, 14.5, 20.4], [0.11, 12.43, 22.4], [2.18, 12.42, 22.39], [0.04, 14.5, 22.33], [2.19, 14.51, 24.2], [4.07, 16.52, 24.48], [3.12, 7.13, 43.33], [1.05, 8.19, 42.87], [1.05, 2.48, 42.88], [3.12, 4.96, 42.49], [1.05, 5.99, 41.75], [1.05, 8.74, 40.57], [3.12, 9.85, 39.86], [3.12, 4.04, 39.65], [1.04, 6.55, 39.46], [3.12, 7.64, 38.78], [3.12, 10.32, 37.46], [3.12, 3.14, 36.72], [1.05, 5.65, 36.56], [3.12, 8.15, 36.4], [1.05, 9.26, 35.66], [3.12, 3.65, 34.35], [1.05, 4.77, 33.6], [3.12, 7.27, 33.44], [1.05, 9.77, 33.29], [1.05, 2.6, 32.54], [1.11, 5.26, 31.25], [3.17, 6.35, 30.5], [1.05, 8.84, 30.35], [1.12, 3.08, 30.18], [3.22, 4.16, 29.46], [3.27, 6.91, 28.2], [1.05, 7.92, 27.46], [3.03, 10.39, 27.31], [3.44, 4.62, 27.04], [1.31, 5.72, 26.71], [1.05, 15.42, 43.33], [3.12, 16.47, 42.87], [3.12, 10.77, 42.88], [1.04, 13.25, 42.49], [3.12, 14.28, 41.75], [3.12, 0.45, 40.57], [1.05, 1.56, 39.86], [1.04, 12.33, 39.65], [3.12, 14.83, 39.46], [1.05, 15.93, 38.78], [1.05, 2.03, 37.46], [1.05, 11.43, 36.72], [3.12, 13.94, 36.56], [1.05, 16.44, 36.4], [3.12, 0.98, 35.66], [1.05, 11.94, 34.35], [3.12, 13.05, 33.6], [1.05, 15.56, 33.44], [3.12, 1.48, 33.29], [3.12, 10.89, 32.54], [3.06, 13.55, 31.25], [1.0, 14.64, 30.5], [3.11, 0.55, 30.35], [3.04, 11.36, 30.18], [0.95, 12.45, 29.46], [0.89, 15.2, 28.2], [3.12, 16.21, 27.46], [1.13, 2.1, 27.31], [0.72, 12.91, 27.05], [2.86, 14.01, 26.71]], "relaxed_positions_A": [[4.14, 0.0, 7.07], [2.07, 2.07, 7.17], [4.14, 0.0, 9.11], [2.07, 0.0, 9.11], [4.14, 2.07, 9.11], [2.07, 2.07, 11.05], [4.14, 0.0, 11.18], [2.07, 2.07, 13.67], [0.0, 0.0, 13.8], [2.07, 2.07, 15.74], [0.0, 2.07, 15.74], [2.07, 0.0, 15.74], [4.14, 4.14, 17.69], [2.07, 2.07, 17.81], [4.12, 0.02, 20.32], [2.03, 2.07, 20.43], [4.13, 0.0, 22.39], [2.05, 0.01, 22.36], [4.1, 2.08, 22.41], [1.99, 2.06, 24.3], [3.9, 4.2, 24.47], [4.14, 4.15, 7.07], [2.07, 6.22, 7.17], [4.14, 4.14, 9.11], [2.07, 4.14, 9.11], [4.14, 6.22, 9.11], [2.07, 6.22, 11.05], [4.14, 4.15, 11.18], [2.07, 6.22, 13.67], [0.0, 4.14, 13.8], [2.07, 6.22, 15.74], [0.0, 6.22, 15.74], [2.07, 4.14, 15.74], [4.14, 8.29, 17.69], [2.07, 6.22, 17.81], [4.05, 4.12, 20.32], [2.05, 6.22, 20.42], [4.05, 4.14, 22.39], [1.97, 4.14, 22.37], [4.11, 6.21, 22.32], [1.95, 6.22, 24.22], [0.08, 8.24, 24.46], [4.14, 8.29, 7.07], [2.07, 10.36, 7.17], [4.14, 8.29, 9.11], [2.07, 8.29, 9.11], [4.14, 10.36, 9.11], [2.07, 10.36, 11.05], [4.14, 8.29, 11.18], [2.07, 10.36, 13.67], [0.0, 8.29, 13.8], [2.07, 10.36, 15.74], [0.0, 10.36, 15.74], [2.07, 8.29, 15.74], [4.14, 12.43, 17.69], [2.07, 10.36, 17.81], [0.03, 8.31, 20.32], [2.12, 10.36, 20.43], [0.02, 8.29, 22.39], [2.1, 8.3, 22.36], [0.05, 10.36, 22.41], [2.15, 10.34, 24.3], [0.25, 12.49, 24.47], [4.14, 12.43, 7.07], [2.07, 14.5, 7.17], [4.14, 12.43, 9.11], [2.07, 12.43, 9.11], [4.14, 14.5, 9.11], [2.07, 14.5, 11.05], [4.14, 12.44, 11.18], [2.07, 14.5, 13.67], [0.0, 12.43, 13.8], [2.07, 14.5, 15.74], [0.0, 14.5, 15.74], [2.07, 12.43, 15.74], [4.14, 16.58, 17.69], [2.07, 14.5, 17.81], [0.1, 12.41, 20.32], [2.1, 14.5, 20.42], [0.1, 12.43, 22.39], [2.18, 12.43, 22.37], [0.04, 14.5, 22.32], [2.2, 14.51, 24.22], [4.07, 16.53, 24.46], [3.12, 7.09, 43.41], [1.04, 8.14, 42.95], [1.04, 2.44, 42.97], [3.11, 4.92, 42.57], [1.04, 5.94, 41.83], [1.04, 8.69, 40.65], [3.12, 9.8, 39.94], [3.11, 3.99, 39.73], [1.04, 6.5, 39.54], [3.11, 7.6, 38.86], [3.12, 10.27, 37.54], [3.12, 3.1, 36.8], [1.04, 5.61, 36.64], [3.11, 8.1, 36.48], [1.04, 9.22, 35.74], [3.12, 3.61, 34.43], [1.05, 4.72, 33.68], [3.11, 7.23, 33.52], [1.04, 9.72, 33.37], [1.04, 2.55, 32.62], [1.1, 5.24, 31.31], [3.17, 6.34, 30.58], [1.05, 8.83, 30.41], [1.11, 3.05, 30.25], [3.21, 4.15, 29.51], [3.26, 6.91, 28.25], [1.05, 7.94, 27.53], [3.05, 10.41, 27.32], [3.4, 4.65, 27.13], [1.27, 5.74, 26.73], [1.05, 15.37, 43.41], [3.12, 16.43, 42.95], [3.11, 10.73, 42.97], [1.04, 13.21, 42.57], [3.12, 14.23, 41.83], [3.12, 0.4, 40.65], [1.04, 1.51, 39.94], [1.04, 12.28, 39.73], [3.11, 14.79, 39.54], [1.04, 15.88, 38.86], [1.05, 1.99, 37.54], [1.05, 11.39, 36.8], [3.11, 13.89, 36.64], [1.04, 16.39, 36.48], [3.11, 0.93, 35.74], [1.05, 11.9, 34.43], [3.12, 13.01, 33.68], [1.04, 15.52, 33.52], [3.11, 1.44, 33.37], [3.11, 10.84, 32.62], [3.06, 13.53, 31.31], [0.99, 14.63, 30.58], [3.1, 0.54, 30.41], [3.05, 11.34, 30.25], [0.95, 12.43, 29.51], [0.9, 15.2, 28.25], [3.11, 16.23, 27.53], [1.11, 2.12, 27.32], [0.76, 12.93, 27.13], [2.88, 14.03, 26.73]], "largest_force_eV_per_A": 0.019}, "notes_on_the_results": {"warnings": ["In the slab of La₂O₂Se, the elements' potentials have shifted from the bulk's by amounts that differ by 0.30 eV, and their mean places its edges."]}, "run_times": ["structure search with the learned potential PET-MAD and D3 (144 atoms): 230 s on 16 vCPUs (AMD EPYC).", "r²SCAN+rVV10 potentials and edges of a bulk crystal in our DFT code, 2 runs (5 to 7 atoms): 5 s each on 16 vCPUs (AMD EPYC).", "HSE06 band edges of a bulk crystal in our DFT code, 2 runs (5 to 7 atoms): 7 to 8 s each on 16 vCPUs (AMD EPYC, Intel Xeon).", "r²SCAN+rVV10 relaxation of a slab in our DFT code, 3 runs (60 to 144 atoms): 64 to 1,287 s each on 16 vCPUs (AMD EPYC, Intel Xeon).", "r²SCAN+rVV10 single point of a slab in our DFT code, 3 runs (60 to 144 atoms): 27 to 366 s each on 16 vCPUs (AMD EPYC, Intel Xeon)."]}